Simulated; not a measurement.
{"reaction": "Ru(CO)3 + CH3CH2I → Ru(C2H5)I(CO)3", "what": "Oxidative addition in the gas: the metal inserts into the C–I bond of CH3CH2I.", "about": "One reaction of two uncharged molecules in the gas. The first is a precursor for atomic layer or chemical vapour deposition, a fragment of one or the product of its earlier exchanges, and the other a co-reactant, etchant, by-product or radical that it may meet. Such reactions run where doses overlap, and are only analogues of those on a surface. The reaction was listed by rule, so the same pair may react faster in another way, and its molecules may never have been made. Each is taken as a monomer, though some, such as BH3 and many of Al's, dimerise. Formulas show which atoms are joined, and no multiple bonds.", "method": {"program": "PySCF 2.15.1, in Gaussian basis sets with density fitting. Elements beyond Kr have scalar-relativistic core potentials, and lighter ones no relativity.", "search": "The learned potential OrbMol-v2 searched each molecule's shapes, conformers and spins. It sought the path from random guesses with the bonds half made, and by drawing the free molecules together, and followed each saddle down on both sides. Isomers of one complex are taken to interconvert freely.", "structures": "The lowest few forms of each molecule and the lowest path's saddles were relaxed in ωB97X-D3(BJ), in def2-TZVP with def2-SVP on C and H. So were that path's intermediates, and the reactants' complex and the deepest one where the potential binds them by over 34 kJ/mol, in one whole spin. That functional also gave the harmonic vibrations (by finite differences), the dipoles, the Mayer bond orders and the Hirshfeld charges, whose free atoms are spherical, spin-restricted Hartree–Fock ones.", "energies": "Single points on those structures in def2-TZVPD, with no counterpoise correction. ωB97M-V is the main method, and each molecule has the spin that is lowest in it. Open shells are unrestricted, and so is a singlet saddle, pair's complex or molecule with a partly filled d shell, where ωB97X-D3(BJ) finds that lower. Those states were tested for stability only in that functional, from which the others start. The d⁰ molecules of Cr, Ru and Os were tested too, unless a doubt says otherwise, but are taken as open shells only where all four functionals prefer that by 8 kJ/mol or more, since exact exchange favours it. Other singlet molecules are restricted and untested. r²SCAN has no exact exchange, and usually puts barriers too low. Spin–orbit coupling is left out, but for the levels of free O, OH and halogen atoms, which are from separate first-order PBE0 runs in our DFT code.", "CCSD(T)": "On restricted Hartree–Fock orbitals with a frozen core, in def2-TZVPP, plus MP2's change on going to def2-QZVPP. It isn't extrapolated to a complete basis. Transition metals' outer s and p shells, and the d shells of Ga to Br and In to I, are correlated in these valence bases with no counterpoise correction, which overbinds their saddles and complexes (by up to 26 kJ/mol, or 39%, in a few tests in MP2).", "thermal_terms": "Ideal gases at 1 bar, of rigid rotors with unscaled harmonic vibrations, each in one conformer. The entropy of modes under about 100 cm⁻¹ is damped by Grimme's formula. All the methods share these terms.", "rates": "Transition-state theory from the free reactants over each saddle, with Eckart's tunnelling. That is in series with their meeting, as hard spheres 5 Å across, and with the products' parting, by detailed balance with such a meeting (or for a single product, with its falling apart at kT/h). They're forward rates, in the limit of high pressure, with any complex in a steady state. An error of 10 kJ/mol changes one eightfold at 300 °C. The shared entropies' error can be tenfold too, and isn't in the spread."}, "known_errors": ["Against measurements on small molecules, ωB97M-V missed three of our five marks. Its reaction enthalpies are off by 7 kJ/mol on average (8%) in 27 cases with no transition metal, which passed, and by 20 (24%) in 14 with one, which missed. Its 16 rates of abstraction are off threefold on average, which passed. Its 12 other rates are off twentyfold, and their changes between like cases by 106%, which missed. The worst are its only two of transition metals: Ti(NMe2)4 with NH3 is ten million times too slow, for no known reason, and Fe(CO)4 with H2, which changes spin, 20,000 times too fast. Its 20 activation energies are off by 7 kJ/mol (42%), which missed. In that order CCSD(T), which lacks that Ti case, is off by 6%, 16%, elevenfold, eightfold and 21%. Four more cases have no calculated rate. Nearly all the rates are of silanes and germanes, and none is of Mo, W, Ru, Rh or Ir, nor of an exchange between centres, a silylation, an addition to an oxo or a transfer of O.", "In 47 random cases with a rate, most of them small, a separate search from other random starts gave one over ten times higher in 1 (2%), by 300,000 times, and over ten times lower in 2.", "DFT refines only the potential's lowest saddle for a stage, unless that fails. "], "molecules": {"Ru(CO)3": {"spin": "singlet", "other_spins_over_it_kJ_mol": {"triplet": {"ωB97M-V": 24.8, "PW6B95-D3(BJ)": 34.9, "PBE0-D3(BJ)": 30.8, "r²SCAN-D4": 33.9}}, "charges_e": ["Ru +0.20"], "dipole_D": 2.7, "symmetry_number": 1}, "CH3CH2I": {"spin": "singlet", "reacting_bonds": ["C–I 2.13 Å, order 1.03"], "charges_e": ["C -0.08"], "dipole_D": 1.91, "symmetry_number": 1}, "Ru(C2H5)I(CO)3": {"search": "This form is from a further search, which started from a minimum that was met in seeking a path to it. It's 17 kJ/mol under the first search's in ωB97M-V, from which the path was sought.", "spin": "singlet", "reacting_bonds": ["Ru–C 2.09 Å, order 0.81", "Ru–I 2.69 Å, order 0.88"], "charges_e": ["Ru +0.29"], "dipole_D": 4.37, "symmetry_number": 1}}, "the_parted_bond_in_the_product": "C–I 3.35 Å, order 0.00", "reaction_enthalpy_at_298_K_kJ_mol": {"ωB97M-V": -240.9, "PW6B95-D3(BJ)": -222.5, "PBE0-D3(BJ)": -227.3, "r²SCAN-D4": -232.9, "CCSD(T)": -242.7, "range": "20.2 kJ/mol, 9% of their mean size", "signs": "agree"}, "of_which_zero_point_kJ_mol": 4.5, "reaction_entropy_at_298_K_J_mol_K": -193.6, "ωB97M-V_reaction_free_energy_at_1_bar_kJ_mol": {"100 °C": -168.2, "200 °C": -148.3, "300 °C": -128.6, "400 °C": -109.0}, "paths": [{"whole_spin": "singlet", "tries": 152, "path": "The lowest found. A lower one may exist.", "stages": [{"saddle_between": "an intermediate with both the old and the new bonds and the product, by descents in DFT", "imaginary_mode_cm-1": "101i", "enthalpy_over_the_free_reactants_at_298_K_kJ_mol": {"ωB97M-V": -69.7, "PW6B95-D3(BJ)": -67.6, "PBE0-D3(BJ)": -72.7, "r²SCAN-D4": -80.8, "CCSD(T)": -90.8, "range": "23.2 kJ/mol, 30% of their mean size", "signs": "agree"}, "of_which_zero_point_kJ_mol": -1.4, "entropy_at_298_K_J_mol_K": -192.2, "parting": ["C–I 2.32 Å, order 0.68"], "forming": ["Ru–C 2.18 Å, order 0.39", "Ru–I 2.68 Å, order 0.65"], "other_bonds_between_the_two": ["Ru–H 1.78 Å, order 0.35"], "charge_on_the_first_reactants_atoms_e": -0.02, "structure_Å": "Ru 0.00 0.00 0.00; C -1.85 0.42 -0.43; O -2.92 0.67 -0.72; C 1.92 -0.27 0.11; O 3.05 -0.42 0.15; C 0.02 -1.05 -1.57; O 0.03 -1.70 -2.51; C -1.12 2.16 2.30; H -1.22 2.07 3.39; H -2.08 1.91 1.84; H -0.88 3.21 2.06; C 0.00 1.27 1.77; H 0.94 1.42 2.32; H 0.24 1.64 0.63; I -0.48 -0.90 2.48"}], "lowest_complexes_found": [{"what": "the reactants' complex", "enthalpy_over_the_free_reactants_at_298_K_kJ_mol": {"ωB97M-V": -110.6, "PW6B95-D3(BJ)": -113.7, "PBE0-D3(BJ)": -121.1, "r²SCAN-D4": -122.2, "range": "11.6 kJ/mol, 10% of their mean size", "signs": "agree"}, "entropy_at_298_K_J_mol_K": -169.9, "parting": ["C–I 2.14 Å, order 0.99"], "forming": ["Ru–C 3.76 Å, order 0.00", "Ru–I 2.63 Å, order 0.52"], "charge_on_the_first_reactants_atoms_e": -0.25}]}], "rates": {"°C": [100, 200, 300, 400], "log10_rate_constant_cm3_per_molecule_and_s": {"ωB97M-V": [-9.6, -9.6, -10.1, -10.8], "PW6B95-D3(BJ)": [-9.6, -9.7, -10.2, -10.9], "PBE0-D3(BJ)": [-9.6, -9.6, -9.9, -10.6], "r²SCAN-D4": [-9.6, -9.6, -9.6, -10.0], "CCSD(T)": [-9.6, -9.6, -9.5, -9.6], "range": [0.0, 0.1, 0.7, 1.3]}, "ωB97M-V_log10_chance_per_collision": [0.0, -0.1, -0.5, -1.3], "ωB97M-V_limited_at_300_°C_by": "a saddle", "ωB97M-V_tunnelling_factor_at_the_highest_saddle": [1.0, 1.0, 1.0, 1.0]}, "doubts": ["A single product has to lose its energy in collisions, so at a reactor's low pressure the rate can be far lower, or the product may fall apart in another way.", "Only side-on paths were sought, and none by attack on the carbon's back or by radicals.", "Some of these results are doubtful; see the notes after them."], "notes_on_the_results": {"doubts": ["DFT didn't confirm the potential's lowest saddle for a stage of the singlet path, so the one given is from its next, which was up to 39 kJ/mol higher.", "In DFT the singlet path stops at an intermediate, and the rest of the way wasn't followed, so a higher saddle may have been missed.", "Its highest saddle lies below the free reactants in electronic energy, where transition-state theory overstates the rate. No barrier was sought on the way into the complex before it."]}, "run_times": ["search over shapes, conformers and spins, with the learned potential OrbMol-v2, 3 runs (7 to 15 atoms): 19 to 118 s each on 4 vCPUs (AMD EPYC).", "ωB97X-D3(BJ) relaxations and vibrations, and single points in four functionals, in PySCF, 2 runs (7 to 15 atoms): 1,796 to 2,495 s each on 16 vCPUs (AMD EPYC, Intel Xeon).", "ωB97X-D3(BJ) relaxations and vibrations, and single points in four functionals, in PySCF (8 atoms): 100 s on 4 vCPUs (AMD EPYC).", "ωB97X-D3(BJ) relaxations and vibrations, and single points in four functionals, in PySCF (15 atoms): 2,992 s on 8 vCPUs (AMD EPYC).", "search for a reaction's path, with the learned potential OrbMol-v2, 2 runs (15 atoms): 333 to 596 s each on 16 vCPUs (AMD EPYC).", "ωB97X-D3(BJ) saddle search and vibrations, and single points in four functionals, in PySCF (15 atoms): 7,926 s on 8 vCPUs (AMD EPYC).", "ωB97X-D3(BJ) relaxation of a complex, its vibrations, and single points in four functionals, in PySCF (15 atoms): 1,631 s on 8 vCPUs (AMD EPYC).", "CCSD(T) in a triple-zeta basis, and MP2 in that and a quadruple-zeta one, in PySCF, 2 runs (15 atoms): 5,622 to 7,468 s each on 32 vCPUs (AMD EPYC).", "CCSD(T) in a triple-zeta basis, and MP2 in that and a quadruple-zeta one, in PySCF, 2 runs (7 to 8 atoms): 102 to 1,041 s each on 8 vCPUs (AMD EPYC)."]}